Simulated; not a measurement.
{"series": "Adsorption of the compounds MCl5 on hydroxylated wurtzite ZnO(0001), with 5.6 bridging OH per nm²", "what_changes": "the central atom M", "about": "These values are gathered from the members' own records, and the series may have further members that aren't given here. A pair of members is compared in the methods that have both. The methods disagree on it if two put it in opposite orders, each by more than any stated margin, and it's otherwise too close to tell if one is within that margin. Signs are counted likewise. A percentage is null where the mean size is within the margin. Agreement between methods doesn't show that they're right.", "quantities": [{"quantity": "adsorption energy, in eV", "methods_and_checks": ["Plane-wave PAW DFT, with one adsorbate in a periodic slab's cell. A learned potential proposed the poses, r²SCAN+rVV10 relaxed the best, and the other functionals took its lowest structure, which they relaxed again on metals and left as it was elsewhere, so another form may be lower in them. Each value is for the lowest structure found in which the adsorbate stays whole, counted from the clean slab and the free adsorbate, and is negative for binding. A member that reacted in every start, or in effect in its lowest structure, is missing. Reactions weren't searched for and no barrier was calculated, so a member with no remark on a lower product may be only metastable too. Members can also differ in their cell, as each one's coverage shows, and unlike surfaces in their slab's thickness and in how fully they're ended."], "members": [{"member": "MoCl5", "note": "0.9 per nm²; Mo bonded to the surface's O at 1.73 Å, hydrogen-bonded, with 1 Mo–Cl bond much stretched, with 7 Zn–O and 1 O–H bonds of the slab opened; the search also met a lower product of a reaction, at -5.27 eV in r²SCAN+rVV10; its class is unchecked against measurements; its own record has a doubt", "r²SCAN+rVV10": -4.82, "rev-vdW-DF2": -4.34, "RPBE-D3": -4.66, "HSE06-D3": -5.26, "ωB97M-V": -5.01}, {"member": "TaCl5", "note": "0.9 per nm²; Ta bonded to the surface's O at 1.81 Å, with 6 Zn–O and 1 O–H bonds of the slab opened; the search also met a lower product of a reaction, at -4.99 eV in r²SCAN+rVV10; its class is unchecked against measurements", "r²SCAN+rVV10": -4.15, "rev-vdW-DF2": -3.67, "RPBE-D3": -3.8, "HSE06-D3": -4.49, "ωB97M-V": -4.27}, {"member": "WCl5", "note": "0.9 per nm²; W bonded to the surface's O at 1.75 Å, hydrogen-bonded, with 6 Zn–O and 1 O–H bonds of the slab opened; the search also met a lower product of a reaction, at -4.69 eV in r²SCAN+rVV10; its class is unchecked against measurements", "r²SCAN+rVV10": -4.66, "rev-vdW-DF2": -4.16, "RPBE-D3": -4.32, "HSE06-D3": -5.07, "ωB97M-V": -4.82}], "agreement": {"margin": 0.05, "all methods": {"on_each_member's_sign": {"agree": 3, "disagree": 0}, "on_each_pair's_order": {"agree": 3, "disagree": 0}}, "rev-vdW-DF2 against r²SCAN+rVV10": {"on_each_member's_sign": {"agree": 3, "disagree": 0}, "on_each_pair's_order": {"agree": 3, "disagree": 0}, "mean_difference": 0.487, "mean_absolute_difference_as_percent_of_the_mean_size": 10.7, "mean_absolute_difference_in_changes_between_members_as_percent_of_their_mean_size": 3.0}, "RPBE-D3 against r²SCAN+rVV10": {"on_each_member's_sign": {"agree": 3, "disagree": 0}, "on_each_pair's_order": {"agree": 3, "disagree": 0}, "mean_difference": 0.283, "mean_absolute_difference_as_percent_of_the_mean_size": 6.2, "mean_absolute_difference_in_changes_between_members_as_percent_of_their_mean_size": 28.4}, "HSE06-D3 against r²SCAN+rVV10": {"on_each_member's_sign": {"agree": 3, "disagree": 0}, "on_each_pair's_order": {"agree": 3, "disagree": 0}, "mean_difference": -0.397, "mean_absolute_difference_as_percent_of_the_mean_size": 8.7, "mean_absolute_difference_in_changes_between_members_as_percent_of_their_mean_size": 14.9}, "ωB97M-V against r²SCAN+rVV10": {"on_each_member's_sign": {"agree": 3, "disagree": 0}, "on_each_pair's_order": {"agree": 3, "disagree": 0}, "mean_difference": -0.157, "mean_absolute_difference_as_percent_of_the_mean_size": 3.4, "mean_absolute_difference_in_changes_between_members_as_percent_of_their_mean_size": 10.4}}}]}